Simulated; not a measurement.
{"formula": "Gd6MnSi2S14", "space_group": "P3", "property": "orbital make-up of the electronic states", "method": {"name": "r²SCAN, with Löwdin's projections of the states", "program": "our DFT code", "known_error": "In our tests on 61 crystals, our DFT code and VASP agreed within 0.05 eV on a centre and 1 point on a share nine times in ten, but another choice of orbitals often changes a share by 10 to 60% of itself, and typically moves a centre by 0.1 eV, or by 0.3 for an early metal's d and 0.7 for a metal's p."}, "notes": ["Our DFT code projects the states on free atoms' orbitals, made orthogonal by Löwdin's method, and our own script averages over energy, so counts and shares are approximate.", "A shell's centre is the mean energy of the middle 80% of its filled states, over all its element's atoms, and its marks are the means around their 10% and 90% points. Its count includes its share of the bonds, so a formally empty shell has one too.", "r²SCAN puts Gd's filled 4f states about 3 eV too high, and its empty ones too low.", "Energies are from the valence-band top, and states are counted down to −12 eV, or −17 for Gd 5d, Si 3p and S 3p. A shell may have gaps between its marks, so its centre is a mean and needn't be a level. Weight in a distant band can pull a mark far out, and the centre too.", "The shares of the highest filled and the lowest empty state are means over any states that are degenerate with them. Those within 0.3 eV can differ, since a flatter band nearby can outweigh that state.", "The rest of the states lies in shells that aren't named, such as most elements' outer s, or in no orbital, as between the atoms. Most metals' empty p shells aren't projected on, so their neighbours' counts and shares take in part of that weight.", "The d shell of Gd is wide enough to take in part of the neighbours' states, so its weight in the filled states can be too high.", "These states are calculated without spin–orbit coupling, which would split Gd 4f.", "The remaining notes are on the crystal's structure and ground state.", "r²SCAN can choose the wrong magnetic order, or give one to a crystal that really has none."], "caution": "The crystal's structure or ground state is in some doubt; see the notes after the results.", "values": {"filled_shells": {"Gd 5d": {"electrons_per_atom": 1.8, "centre_eV": null, "lower_mark_eV": null, "upper_mark_eV": -1.6}, "Gd 4f": {"electrons_per_atom": 7.1, "centre_eV": -5.08, "lower_mark_eV": -5.2, "upper_mark_eV": -5.0}, "Mn 3d": {"electrons_per_atom": 5.3, "centre_eV": -2.61, "lower_mark_eV": -4.0, "upper_mark_eV": -0.5}, "Si 3p": {"electrons_per_atom": 2.2, "centre_eV": null, "lower_mark_eV": null, "upper_mark_eV": -3.4}, "S 3p": {"electrons_per_atom": 4.7, "centre_eV": -2.91, "lower_mark_eV": -5.2, "upper_mark_eV": -1.3}}, "shares_within_0.3_eV_of_the_valence_band_top_percent": {"S 3p": 57, "Mn 3d": 31, "Gd 5d": 6, "Gd 4f": 2, "the rest": 4}, "shares_within_0.3_eV_of_the_conduction_band_bottom_percent": {"Gd 4f": 62, "Gd 5d": 23, "Mn 3d": 7, "S 3p": 3, "the rest": 5}, "shares_of_the_highest_filled_state_percent": {"S 3p": 59, "Mn 3d": 29, "Gd 5d": 6, "Gd 4f": 2, "the rest": 3}, "shares_of_the_lowest_empty_state_percent": {"Gd 5d": 63, "Gd 4f": 21, "S 3p": 3, "Si 3p": 2, "the rest": 10}}, "structure": {"cell": {"a": 9.972, "c": 5.673}, "sites": [["Gd", "3d", 0.1271, 0.3571, 0], ["Gd", "3d", 0.3579, 0.2312, 0.5055], ["Mn", "1a", 0, 0, 0.2742], ["Si", "1b", "1/3", "2/3", 0.4114], ["Si", "1c", "2/3", "1/3", 0.919], ["S", "1b", "1/3", "2/3", 0.7807], ["S", "1c", "2/3", "1/3", 0.2876], ["S", "3d", 0.0876, 0.2483, 0.5186], ["S", "3d", 0.1086, 0.5861, 0.2658], ["S", "3d", 0.2482, 0.1586, 0.0357], ["S", "3d", 0.522, 0.109, 0.7717]], "relaxed_in": "r²SCAN", "starting_structure": "a guess, made by putting other elements into another crystal's structure, and relaxing or resizing it with learned potentials"}, "ground_state": {"method": "r²SCAN", "program": "our DFT code", "energy_above_hull_meV_per_atom": 0, "magnetic_order": "antiferromagnetic"}, "notes_on_the_results": {"notes": ["Part of Gd 5d lies far down, among the s bands, which pull its lower mark down to −12.6 eV, and can pull its centre too, which comes out at −4.19 eV, so neither is given as a value.", "Part of Si 3p lies far down, among the s bands, which pull its lower mark down to −13.3 eV, and can pull its centre too, which comes out at −7.65 eV, so neither is given as a value.", "The remaining notes are on the crystal's structure and ground state.", "Without a U, the gap in r²SCAN of a compound with moments on an open d shell can be several times too narrow."]}, "run_times": {"this_property": ["Our DFT code, r²SCAN single point with density of states (46 atoms, 3×3×3 k-mesh, 245-point k-mesh for the density of states, spin-polarised): 8.1 min on 16 vCPUs (Intel Xeon)."]}}